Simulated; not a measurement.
{"series": "The cleavage of fcc crystals on (1 1 1), with Ge on their sites, 1 in 4 cells", "what_changes": "the crystal", "about": "These values are gathered from the members' own records, and the series may have further members that aren't given here. A pair of members is compared in the methods that have both. The methods disagree on it if two put it in opposite orders, each by more than any stated margin, and it's otherwise too close to tell if one is within that margin. Signs are counted likewise. A percentage is null where the mean size is within the margin. Agreement between methods doesn't show that they're right.", "quantities": [{"quantity": "the change in the relaxed work of separation, in eV for each guest", "methods_and_checks": ["The work of separation is the energy to part the crystal at a cut, per unit area, and so is the sum of the two new faces' energies. The rigid one moves the two sides apart with no atom relaxed, and the traction is its slope with the opening. The relaxed work's change for each guest is the guest's energy on the new face less that in the crystal, which is the segregation energy in Rice and Wang's theory of embrittlement. A negative one weakens the crystal. The number of guests is fixed, as in a fast fracture, and every cell is neutral. r²SCAN relaxed a member in VASP 6.6.1 (a patched build), and any other functional is a single point on its structures, strained to its own lattice but for HSE06 and r²SCAN+rVV10. On the cases calculated so far, the main method missed its check against published measurements, most of them taken from abstracts or at second hand: against solutes' measured enthalpies of segregation to elements' surfaces, the sign was right in 63 of 69. The size was off by 85% (0.33 eV) at the median of 30, and typically 1.7 times the measured one, and the order was right in 87% of the pairs whose measurements differ by over 30%."], "members": [{"member": "Al", "r2SCAN": -0.43, "PBEsol": -0.3, "RPBE": -0.35, "r2SCAN+rVV10": -0.4}, {"member": "Cu", "r2SCAN": -0.87, "PBEsol": -0.81, "RPBE": -0.67, "r2SCAN+rVV10": -0.87}, {"member": "Rh", "r2SCAN": -0.81, "PBEsol": -0.87, "RPBE": -0.74, "r2SCAN+rVV10": -0.86}, {"member": "Ag", "r2SCAN": -0.37, "PBEsol": -0.34, "RPBE": -0.21, "r2SCAN+rVV10": -0.39}, {"member": "Ir", "r2SCAN": -1.11, "PBEsol": -1.12, "RPBE": -1.05, "r2SCAN+rVV10": -1.16}], "agreement": {"margin": 0.03, "all methods": {"on_each_member's_sign": {"agree": 5, "disagree": 0}, "on_each_pair's_order": {"agree": 8, "disagree": 2}}, "PBEsol against r2SCAN": {"on_each_member's_sign": {"agree": 5, "disagree": 0}, "on_each_pair's_order": {"agree": 8, "disagree": 2}, "mean_difference": 0.03, "mean_absolute_difference_as_percent_of_the_mean_size": 8.1, "mean_absolute_difference_in_changes_between_members_as_percent_of_their_mean_size": 23.4}, "RPBE against r2SCAN": {"on_each_member's_sign": {"agree": 5, "disagree": 0}, "on_each_pair's_order": {"agree": 9, "disagree": 1}, "mean_difference": 0.114, "mean_absolute_difference_as_percent_of_the_mean_size": 15.9, "mean_absolute_difference_in_changes_between_members_as_percent_of_their_mean_size": 19.3}, "r2SCAN+rVV10 against r2SCAN": {"on_each_member's_sign": {"agree": 5, "disagree": 0}, "on_each_pair's_order": {"agree": 8, "disagree": 0, "too_close_to_tell": 2}, "mean_difference": -0.018, "mean_absolute_difference_as_percent_of_the_mean_size": 4.2, "mean_absolute_difference_in_changes_between_members_as_percent_of_their_mean_size": 10.9}}}, {"quantity": "the change in the peak of the rigid traction, in per cent", "methods_and_checks": ["The work of separation is the energy to part the crystal at a cut, per unit area, and so is the sum of the two new faces' energies. The rigid one moves the two sides apart with no atom relaxed, and the traction is its slope with the opening. The relaxed work's change for each guest is the guest's energy on the new face less that in the crystal, which is the segregation energy in Rice and Wang's theory of embrittlement. A negative one weakens the crystal. The number of guests is fixed, as in a fast fracture, and every cell is neutral. r²SCAN relaxed a member in VASP 6.6.1 (a patched build), and any other functional is a single point on its structures, strained to its own lattice but for HSE06 and r²SCAN+rVV10. On the cases calculated so far, the main method missed its check against published measurements, most of them taken from abstracts or at second hand: against solutes' measured enthalpies of segregation to elements' surfaces, the sign was right in 63 of 69. The size was off by 85% (0.33 eV) at the median of 30, and typically 1.7 times the measured one, and the order was right in 87% of the pairs whose measurements differ by over 30%."], "members": [{"member": "Al", "r2SCAN": -14.4, "PBEsol": -9.4, "RPBE": -12.3, "r2SCAN+rVV10": -13.4}, {"member": "Cu", "r2SCAN": -16.3, "PBEsol": -13.9, "RPBE": -14.7, "r2SCAN+rVV10": -15.1}, {"member": "Rh", "r2SCAN": -10.2, "PBEsol": -10.9, "RPBE": -11.0, "r2SCAN+rVV10": -9.9}, {"member": "Ag", "r2SCAN": -10.0, "PBEsol": -8.4, "RPBE": -7.0, "r2SCAN+rVV10": -8.9}, {"member": "Ir", "r2SCAN": -13.8, "PBEsol": -14.0, "RPBE": -15.1, "r2SCAN+rVV10": -13.3}], "agreement": {"margin": 1.0, "all methods": {"on_each_member's_sign": {"agree": 5, "disagree": 0}, "on_each_pair's_order": {"agree": 5, "disagree": 1, "too_close_to_tell": 4}}, "PBEsol against r2SCAN": {"on_each_member's_sign": {"agree": 5, "disagree": 0}, "on_each_pair's_order": {"agree": 5, "disagree": 1, "too_close_to_tell": 4}, "mean_difference": 1.62, "mean_absolute_difference_as_percent_of_the_mean_size": 15.3, "mean_absolute_difference_in_changes_between_members_as_percent_of_their_mean_size": 83.3}, "RPBE against r2SCAN": {"on_each_member's_sign": {"agree": 5, "disagree": 0}, "on_each_pair's_order": {"agree": 7, "disagree": 0, "too_close_to_tell": 3}, "mean_difference": 0.92, "mean_absolute_difference_as_percent_of_the_mean_size": 13.6, "mean_absolute_difference_in_changes_between_members_as_percent_of_their_mean_size": 68.5}, "r2SCAN+rVV10 against r2SCAN": {"on_each_member's_sign": {"agree": 5, "disagree": 0}, "on_each_pair's_order": {"agree": 8, "disagree": 0, "too_close_to_tell": 2}, "mean_difference": 0.82, "mean_absolute_difference_as_percent_of_the_mean_size": 6.3, "mean_absolute_difference_in_changes_between_members_as_percent_of_their_mean_size": 14.3}}}]}